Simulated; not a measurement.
{"formula": "Ca2TiIr3", "space_group": "P6_3/mmc", "property": "Bader charges", "method": {"name": "r²SCAN, with Bader's analysis of the density", "program": "our DFT code", "known_error": "In our tests on over 100 crystals, our DFT code's and VASP's mean charges of an element differed by 0.01 e in the median, and by about 0.3 e at most, in perchlorates, where our DFT code's match a calculation with all the electrons."}, "notes": ["A Bader charge is not an oxidation state: in a salt it's usually smaller, and in an alloy it also counts how the atoms share the space.", "Our own script averages the atoms' charges, and gives any maximum of the density on a bond between two like atoms of a non-metal or metalloid to those atoms.", "Electrons between the atoms, as in an electride, count as an atom's unless the density has a maximum there.", "The values leave out spin–orbit coupling."], "structure": {"cell": {"a": 5.61, "c": 7.96}, "sites": [["Ca", "4f", "1/3", "2/3", 0.0685], ["Ti", "2a", 0, 0, 0], ["Ir", "6h", 0.8283, 0.6566, 0.25]], "relaxed_in": "r²SCAN", "starting_structure": "a guess, made by putting other elements into another crystal's structure, and relaxing or resizing it with learned potentials"}, "values": {"mean_charges_e": {"Ca": 1.32, "Ti": 1.37, "Ir": -1.34}, "mean_basin_volumes_Å3": {"Ca": 12.3, "Ti": 10.6, "Ir": 24.4}}, "ground_state": {"method": "r²SCAN", "program": "our DFT code", "energy_above_hull_meV_per_atom": 0, "magnetic_order": "none"}, "run_times": {"this_property": ["Our DFT code, r²SCAN single point with Bader charges (12 atoms, 567 k-points): 21 s on 4 vCPUs (AMD EPYC)."]}}